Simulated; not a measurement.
{"material": "Pm-3m NbO(110) on Ia-3 Lu₂O₃(110)", "family": "metals on semiconductors and insulators", "design": {"substrate": "Lu2O3", "film": "NbO", "fit": 1}, "method": "One abrupt interface between two stoichiometric slabs in vacuum, at 0 K, with the film strained to the substrate. Indices are on the axes of each space group's standard setting. Each crystal was relaxed beforehand in r²SCAN+rVV10 in VASP. The learned potential PET-MAD ranked its faces and endings, and with D3 chose the arrangement, and but for magnetic metals and some other magnets set the film's thinning and inner displacements and each slab's far face, which DFT holds as they are. r²SCAN+rVV10 in our DFT code (PAW, 480 eV, dipole correction) relaxed up to 6 Å on each side of the interface, and the same atoms of each slab alone, for up to three pairs of endings. The values are those of the pair with the highest work of separation less the cost of its two cuts, which is the potential's less what the bare slabs gain in DFT. Band edges are those of the unstrained bulk crystals in HSE06, plus any spin–orbit shift from r²SCAN in VASP, lined up by the atoms' potentials in each slab's middle, and followed to the interface along any field there.", "check_against_measurements": {"summary": "The barriers were compared with published measurements on 249 pairs, whatever face was measured and with a pair's two barriers related by its measured gap, and were 0.45 eV off for electrons and 0.53 for holes (root mean square), with the largest misses on wide gaps. Their differences between two substrates under one metal beat predicting none, though for electrons only narrowly without the gaps of over 5 eV, but those between two metals on one substrate didn't: they were 0.44 eV off against 0.38, though 70% of those measured at 0.2 eV or more had the right sign. The works were compared with those of 62 pairs, mostly from liquid drops on ceramics or glass and then raised by 28% (the median by which the solid metals' calculated surface energies exceed their liquids' measured surface tensions), and were 0.76 J/m² too high on average, most of all on nitrides, SiC and diamond, and their differences were worse than predicting none (1.04 against 0.54 J/m²). The dipole is unchecked. Where two metals' barriers were calculated to differ by 0.65 eV or more, the measured difference was typically a third of that, so a ranking of metals is the calculation's, and may not hold in real contacts. The 25 electron barriers that were calculated at 0.6 eV or less, with 1.5 eV or more for holes, were 0.5 eV too low on average. About a fifth of the library was added after this comparison: most of its magnets, ordered alloys and semimetals, every crystal of over 24 atoms, and those with Pr, Nd or a noble gas. Eleven electron barriers with those metals, seven of them Cr's, were then 0.77 eV off, or 0.43 without Cr on BN, which was 2.2 eV too low. Three more were stopped unfinished.", "properties": {"electron barrier": {"bar": "missed, with an error in a change of substrate of 0.63 eV, against a bar of 0.40 and 1.31 for predicting no change", "least_change_taken_as_resolved": "0.65 eV"}, "hole barrier": {"bar": "missed, with an error in a change of substrate of 0.80 eV, against a bar of 0.40 and 1.71 for predicting no change", "least_change_taken_as_resolved": "0.8 eV"}}, "failed": {"a barrier's change between two metals on one substrate": "an error of 0.44 eV, against a bar of 0.40 and 0.38 for predicting no change", "work of separation": "an error in a change of 1.04 J/m², against a bar of 0.45 and 0.54 for predicting no change"}}, "warnings": ["The 4f electrons of Lu are held in the core, as for a trivalent atom, by pslibrary's PAW files with an added f projector that was set by agreement with VASP.", "Only those faces of Lu₂O₃ that have small cells were tried, so it may have one of lower energy.", "Nothing tests how far the two crystals would react in time, or whether this interface could be grown. Other faces, endings or oxygen contents can give very different values."], "caution": "Some of these results are doubtful; see the notes after them.", "substrate": {"formula": "Lu2O3", "space_group": "Ia-3", "face": "(110)", "cells_in_the_ending": 1, "outer_planes_before_relaxing": "LuO₃, Lu₃O₂ at 0.4 Å, O at 0.6 Å, Lu₃O₃ at 2.0 Å", "on_the_relaxed_bare_face": "each element's outermost atom lies at a depth of 0.0 Å for O and 0.2 Å for Lu", "hse06_gap_eV": 5.72, "r2scan_rvv10_gap_without_spin_orbit_coupling_eV": 4.64, "spin_orbit_coupling_included": true, "bare_ionisation_energy_eV": 6.21, "bare_electron_affinity_eV": 0.5}, "film": {"formula": "NbO", "space_group": "Pm-3m", "face": "(110)", "cells_in_the_ending": 1, "outer_planes_before_relaxing": "NbO, NbO at 1.5 Å, Nb₂O₂ at 3.0 Å (the cut goes through a plane of Nb₂O₂, and leaves it partly filled, with NbO)", "on_the_relaxed_bare_face": "each element's outermost atom lies at a depth of 0.0 Å for O and 0.4 Å for Nb", "note": "The lattice lengths are the unstrained crystal's, and the bare levels the strained film's.", "bare_work_function_eV": 2.52}, "fit": "6 cells of NbO(110) on 2 of Lu₂O₃(110), with [1-12] along [001], in 148.3 Å² and 344 atoms; the film is strained by −0.7% and −0.7% in the plane and +0.6% along its normal", "values": {"electron_barrier_eV": 1.34, "hole_barrier_eV": 4.37, "work_of_separation_J_per_m2": 1.49, "shortest_distance_across_A": 2.03, "interface_dipole_eV": 0.68}, "standard_errors": {}, "definitions": {"electron_barrier_eV": "The substrate's conduction edge less the Fermi level.", "hole_barrier_eV": "The Fermi level less the substrate's valence edge.", "work_of_separation_J_per_m2": "The energy to part the interface into two relaxed slabs, with the film still strained.", "shortest_distance_across_A": "The shortest distance between an atom of the substrate and one of the film.", "interface_dipole_eV": "How far joining raises the film's levels against the substrate's, from where a common vacuum level puts them."}, "search": ["the learned potential PET-MAD, with D3's dispersion, relaxed 64 placings of 2 pairs of endings, and has a work of separation of 1.59 J/m² for this one", "Lu₂O₃ ends, before relaxing and in one cell of its face, in LuO₃, Lu₃O₂ at 0.4 Å, O at 0.6 Å, Lu₃O₃ at 2.0 Å", "NbO ends, before relaxing and in one cell of its face, in NbO, NbO at 1.5 Å, Nb₂O₂ at 3.0 Å (the cut goes through a plane of Nb₂O₂, and leaves it partly filled, with NbO)"], "other_endings": ["in the same DFT with Lu₂O₃ ending in Lu₃O₃, LuO₃ at 0.4 Å, LuO₃ at 1.8 Å, Lu₃O₂ at 2.2 Å, which ranks 0.13 J/m² behind: electron barrier 1.33 eV, hole barrier 4.39 eV, dipole +0.91 eV and work of separation 1.36 J/m², with a bare ionisation energy of 6.01 eV for Lu₂O₃ and Nb–O nearest across (its joined cell's furthest atom, of O, moved 1.32 Å; less sure, for a rearranged joined cell and an unsettled relaxation)"], "bonding": "shortest distance across 2.03 Å (Nb–O, the film's atom first); contacts within 1.17 times their covalent radii and 0.7 Å of both atoms' shortest: Nb–O 4.7 per nm² at 2.03–2.37 Å, O–Lu 4.0 per nm² at 2.11–2.36 Å, Nb–Lu 0.7 per nm² at 2.76 Å", "structure": {"cell_A": [[5.912, 8.36, 0.0], [-11.824, 8.36, 0.0], [0.0, 0.0, 44.8]], "symbols": "Lu O O O Lu Lu O O O Lu O Lu O O Lu Lu O O Lu O Lu O O O Lu Lu O O O Lu O Lu O O Lu Lu O O Lu O Lu O O O Lu Lu O O O Lu O Lu O O Lu Lu O O Lu O Lu O O O Lu Lu O O O Lu O Lu O O Lu Lu O O Lu O Lu O O O Lu Lu O O O Lu O Lu O O Lu Lu O O Lu O Lu O O O Lu Lu O O O Lu O Lu O O Lu Lu O O Lu O Lu O O O Lu Lu O O O Lu O Lu O O Lu Lu O O Lu O Lu O O O Lu Lu O O O Lu O Lu O O Lu Lu O O Lu O Lu O O O Lu Lu O O O Lu O Lu O O Lu Lu O O Lu O Lu O O O Lu Lu O O O Lu O Lu O O Lu Lu O O Lu O Nb O Nb O Nb Nb O O Nb O Nb Nb O O Nb O Nb Nb O O Nb O Nb O Nb O Nb O Nb Nb O O Nb O Nb Nb O O Nb O Nb Nb O O Nb O Nb O Nb O Nb O Nb Nb O O Nb O Nb Nb O O Nb O Nb Nb O O Nb O Nb O Nb O Nb O Nb Nb O O Nb O Nb Nb O O Nb O Nb Nb O O Nb O Nb O Nb O Nb O Nb Nb O O Nb O Nb Nb O O Nb O Nb Nb O O Nb O Nb O Nb O Nb O Nb Nb O O Nb O Nb Nb O O Nb O Nb Nb O O Nb O Nb O", "substrate_atoms": 200, "positions_from_the_learned_potential_A": [[1.67, 4.94, 7.29], [5.23, 7.74, 7.22], [-6.86, 9.11, 7.21], [-8.02, 13.32, 7.29], [-7.61, 11.17, 7.48], [-1.71, 7.02, 7.5], [-5.55, 11.52, 7.61], [1.95, 2.93, 7.56], [-0.44, 5.33, 7.38], [-4.77, 9.49, 7.66], [-0.74, 8.27, 8.82], [4.24, 6.38, 8.79], [1.95, 6.17, 8.95], [-0.46, 2.19, 9.11], [-4.39, 12.5, 9.04], [-7.42, 8.33, 9.13], [-5.45, 14.47, 9.22], [-7.92, 10.46, 9.47], [-10.19, 10.31, 9.43], [-5.26, 8.45, 9.48], [-1.29, 7.15, 10.79], [-5.45, 11.51, 10.83], [-7.87, 13.8, 10.81], [-0.45, 5.08, 10.93], [1.68, 5.51, 11.02], [-4.26, 9.69, 11.0], [1.97, 3.37, 11.09], [0.81, 7.6, 11.17], [-11.0, 9.11, 11.18], [-7.57, 11.65, 11.24], [3.79, 8.36, 12.51], [-4.63, 12.68, 12.59], [-2.25, 6.5, 12.59], [-8.16, 10.13, 12.74], [4.43, 6.27, 12.83], [1.48, 2.09, 12.83], [-0.7, 2.41, 12.91], [2.25, 6.04, 13.06], [1.67, 8.22, 13.07], [-6.74, 12.55, 13.15], [-4.24, 9.27, 14.4], [2.12, 3.41, 14.48], [-0.83, 4.95, 14.48], [-10.85, 9.18, 14.56], [-1.67, 7.04, 14.64], [-7.59, 11.22, 14.64], [0.45, 7.46, 14.72], [4.94, 7.13, 14.79], [-6.36, 9.41, 14.8], [1.28, 5.36, 14.88], [-6.62, 12.45, 16.13], [1.28, 2.23, 16.21], [-3.93, 10.41, 16.21], [2.51, 6.41, 16.36], [-7.39, 8.36, 16.45], [-1.48, 4.18, 16.45], [-8.42, 10.31, 16.53], [-1.98, 6.31, 16.68], [-7.19, 14.49, 16.69], [0.7, 4.27, 16.77], [-7.19, 11.36, 18.02], [0.45, 7.31, 18.1], [-10.85, 9.59, 18.1], [-6.36, 9.26, 18.18], [-4.24, 9.68, 18.26], [1.67, 5.5, 18.26], [4.94, 7.54, 18.34], [-5.08, 11.78, 18.42], [-8.04, 13.31, 18.42], [-1.67, 7.45, 18.5], [0.86, 4.17, 19.79], [-7.59, 8.49, 19.81], [-8.12, 10.7, 19.92], [-5.22, 14.3, 20.03], [-10.34, 10.43, 20.08], [-7.38, 14.63, 20.04], [2.29, 6.61, 20.2], [-3.65, 10.19, 20.36], [-1.29, 4.06, 20.26], [-9.73, 8.34, 20.39], [1.73, 5.09, 21.63], [5.0, 7.63, 21.82], [-6.69, 9.1, 21.76], [-7.88, 13.35, 21.86], [-7.57, 11.19, 21.99], [-1.64, 7.08, 22.01], [-5.43, 11.64, 22.07], [2.06, 2.96, 22.09], [-0.36, 5.33, 21.96], [-4.62, 9.49, 22.12], [-0.8, 8.36, 23.53], [4.11, 6.47, 23.39], [1.92, 6.32, 23.57], [-0.31, 2.23, 23.45], [-4.46, 12.58, 23.73], [1.32, 8.51, 24.0], [-5.62, 14.42, 23.89], [-7.92, 10.28, 24.13], [-10.13, 10.06, 23.82], [-5.21, 8.35, 24.21], [-1.29, 13.3, 7.29], [-3.64, 7.74, 7.22], [2.01, 9.11, 7.21], [-5.06, 4.96, 7.29], [1.26, 11.17, 7.48], [-4.66, 15.38, 7.5], [-2.59, 3.16, 7.61], [-1.0, 11.29, 7.56], [-3.39, 13.69, 7.38], [4.1, 9.49, 7.66], [-9.61, 8.27, 8.82], [-4.63, 6.38, 8.79], [-6.92, 6.17, 8.95], [-3.42, 10.55, 9.11], [-1.44, 4.14, 9.04], [1.44, 8.33, 9.13], [-2.49, 6.11, 9.22], [0.95, 10.46, 9.47], [-1.32, 10.31, 9.43], [3.61, 8.45, 9.48], [-4.24, 15.51, 10.79], [-2.5, 3.15, 10.83], [-4.91, 5.44, 10.81], [-3.4, 13.44, 10.93], [-7.19, 5.51, 11.02], [-1.3, 1.33, 11.0], [-0.98, 11.73, 11.09], [-8.06, 7.6, 11.17], [-2.14, 9.11, 11.18], [-4.62, 3.29, 11.24], [-5.08, 8.36, 12.51], [-1.67, 4.32, 12.59], [-5.21, 14.86, 12.59], [0.7, 10.13, 12.74], [-4.43, 6.27, 12.83], [-1.48, 10.45, 12.83], [-3.66, 10.77, 12.91], [-6.62, 6.04, 13.06], [-7.19, 8.22, 13.07], [-3.79, 4.18, 13.15], [-1.28, 0.91, 14.4], [-0.83, 11.77, 14.48], [-3.79, 13.31, 14.48], [-1.98, 9.18, 14.56], [-4.63, 15.4, 14.64], [1.28, 11.22, 14.64], [-8.42, 7.46, 14.72], [-3.93, 7.13, 14.79], [2.51, 9.41, 14.8], [-7.59, 5.36, 14.88], [-3.66, 4.09, 16.13], [-1.67, 10.59, 16.21], [-0.97, 2.05, 16.21], [-6.36, 6.41, 16.36], [1.48, 8.36, 16.45], [-4.43, 12.54, 16.45], [0.45, 10.31, 16.53], [-4.94, 14.68, 16.68], [-4.24, 6.13, 16.69], [-2.25, 12.63, 16.77], [1.67, 11.36, 18.02], [-8.42, 7.31, 18.1], [-1.98, 9.59, 18.1], [2.51, 9.26, 18.18], [-1.28, 1.32, 18.26], [-7.19, 5.5, 18.26], [-3.93, 7.54, 18.34], [-2.12, 3.41, 18.42], [-5.08, 4.95, 18.42], [-10.54, 7.45, 18.5], [-2.14, 12.54, 19.77], [1.3, 8.5, 19.89], [0.77, 10.69, 19.93], [-2.25, 5.98, 20.03], [-1.44, 10.46, 20.03], [-4.42, 6.26, 20.08], [-6.61, 6.6, 20.2], [-0.74, 1.84, 20.35], [-4.24, 12.39, 20.31], [-0.82, 8.38, 20.45], [-7.19, 5.09, 21.67], [-3.77, 7.53, 21.88], [2.08, 9.11, 22.01], [-4.92, 4.97, 21.8], [1.3, 11.24, 22.0], [-4.67, 15.37, 21.92], [-2.45, 3.33, 22.03], [-1.03, 11.28, 22.03], [-3.42, 13.58, 22.11], [-1.67, 1.25, 22.2], [-9.42, 8.22, 23.15], [-4.57, 6.27, 23.52], [-6.74, 6.13, 23.47], [-3.6, 10.47, 23.76], [-1.04, 4.17, 23.51], [-7.36, 8.1, 23.51], [-2.43, 5.84, 23.87], [0.71, 10.67, 24.13], [-1.45, 10.32, 23.8], [3.45, 8.64, 24.66], [-6.99, 6.2, 37.15], [-5.11, 7.15, 37.59], [-5.44, 8.11, 35.83], [-6.47, 4.74, 35.98], [-0.09, 11.74, 34.52], [-6.98, 6.16, 34.5], [-5.01, 6.89, 34.31], [-4.06, 4.15, 34.66], [-4.47, 5.38, 32.96], [-7.46, 7.53, 32.98], [-6.96, 6.1, 31.48], [-0.05, 11.66, 31.46], [-4.0, 4.02, 31.47], [-4.99, 6.8, 31.48], [-5.4, 8.22, 30.01], [-6.51, 4.76, 29.96], [-0.11, 11.75, 28.49], [-7.01, 6.18, 28.31], [-5.04, 6.97, 28.4], [-4.03, 4.08, 28.69], [-4.53, 5.39, 27.26], [-7.45, 7.7, 26.98], [0.08, 11.92, 25.82], [-4.38, 4.89, 25.28], [-1.08, 2.02, 37.15], [0.8, 2.97, 37.59], [0.48, 3.93, 35.83], [-0.56, 0.56, 35.98], [-6.0, 15.92, 34.52], [-1.06, 1.98, 34.5], [0.9, 2.71, 34.31], [-9.97, 8.33, 34.66], [-10.38, 9.56, 32.96], [-1.55, 3.35, 32.98], [-1.05, 1.92, 31.48], [-5.96, 15.84, 31.46], [-9.91, 8.2, 31.47], [0.92, 2.62, 31.48], [0.4, 3.97, 29.96], [-0.59, 0.55, 29.95], [-6.05, 15.83, 28.49], [-1.15, 2.03, 28.42], [0.88, 2.68, 28.36], [-9.91, 8.18, 28.57], [-10.43, 9.48, 27.13], [-1.71, 3.41, 26.97], [-6.05, 15.59, 25.77], [-11.09, 8.9, 25.36], [-5.02, 13.17, 37.15], [-3.14, 14.11, 37.59], [-9.38, 6.71, 35.83], [-4.5, 11.71, 35.98], [-4.03, 10.34, 34.52], [-5.0, 13.13, 34.5], [-3.04, 13.85, 34.31], [-2.08, 11.12, 34.66], [-2.5, 12.35, 32.96], [-5.49, 14.5, 32.98], [-4.99, 13.07, 31.48], [-3.99, 10.27, 31.46], [-2.03, 10.98, 31.47], [-3.02, 13.77, 31.48], [-9.42, 6.78, 29.99], [-4.44, 11.67, 30.0], [-4.01, 10.25, 28.46], [-4.99, 13.14, 28.62], [-3.04, 13.83, 28.34], [-2.04, 10.93, 28.45], [-2.42, 12.33, 27.06], [-5.38, 14.36, 27.1], [-4.54, 9.72, 25.51], [-1.89, 12.05, 25.19], [0.89, 8.99, 37.15], [2.78, 9.93, 37.59], [-3.47, 2.53, 35.83], [1.41, 7.53, 35.98], [1.88, 6.16, 34.52], [0.91, 8.95, 34.5], [2.87, 9.67, 34.31], [3.83, 6.94, 34.66], [3.42, 8.17, 32.96], [0.42, 10.32, 32.98], [0.92, 8.89, 31.48], [1.92, 6.09, 31.46], [3.88, 6.8, 31.47], [2.89, 9.59, 31.48], [-3.45, 2.57, 29.97], [1.41, 7.52, 29.96], [1.91, 6.16, 28.4], [0.94, 8.95, 28.41], [2.89, 9.56, 28.25], [3.83, 6.84, 28.48], [3.31, 7.97, 26.58], [0.47, 10.38, 27.0], [1.86, 5.78, 25.59], [3.96, 6.21, 25.58], [-8.96, 11.77, 37.15], [-7.08, 12.72, 37.59], [-7.41, 13.68, 35.83], [-8.44, 10.31, 35.98], [-7.97, 8.95, 34.52], [-8.95, 11.74, 34.5], [-6.99, 12.46, 34.31], [-6.03, 9.72, 34.66], [-6.44, 10.95, 32.96], [2.39, 4.75, 32.98], [-8.93, 11.68, 31.48], [-7.93, 8.88, 31.46], [-5.97, 9.59, 31.47], [-6.96, 12.37, 31.48], [-7.42, 13.78, 29.99], [-8.47, 10.31, 30.03], [-7.92, 8.93, 28.6], [-8.91, 11.62, 28.4], [-6.98, 12.44, 28.49], [-6.0, 9.71, 28.69], [-6.3, 11.08, 27.06], [2.33, 4.6, 27.09], [-7.92, 9.51, 26.0], [-5.42, 11.61, 25.37], [-3.05, 7.59, 37.15], [-1.17, 8.54, 37.59], [-1.5, 9.5, 35.83], [-2.53, 6.13, 35.98], [-2.06, 4.77, 34.52], [-3.03, 7.56, 34.5], [-1.07, 8.28, 34.31], [-0.11, 5.54, 34.66], [-0.53, 6.77, 32.96], [-3.52, 8.93, 32.98], [-3.02, 7.5, 31.48], [-2.02, 4.7, 31.46], [-0.06, 5.41, 31.47], [-1.05, 8.19, 31.48], [-1.56, 9.52, 29.96], [-2.5, 6.14, 29.99], [-2.02, 4.71, 28.54], [-3.0, 7.58, 28.48], [-1.05, 8.24, 28.27], [-0.08, 5.46, 28.53], [-0.37, 6.69, 26.93], [-3.54, 8.85, 26.93], [-2.31, 5.02, 25.82], [-0.17, 5.25, 25.42]], "relaxed_positions_A": [[1.67, 4.94, 7.29], [5.23, 7.74, 7.22], [-6.86, 9.11, 7.21], [-8.02, 13.32, 7.29], [-7.61, 11.17, 7.48], [-1.71, 7.02, 7.5], [-5.55, 11.52, 7.61], [1.95, 2.93, 7.56], [-0.44, 5.33, 7.38], [-4.77, 9.49, 7.66], [-0.74, 8.27, 8.82], [4.24, 6.38, 8.79], [1.95, 6.17, 8.95], [-0.46, 2.19, 9.11], [-4.39, 12.5, 9.04], [-7.42, 8.33, 9.13], [-5.45, 14.47, 9.22], [-7.92, 10.46, 9.47], [-10.19, 10.31, 9.43], [-5.26, 8.45, 9.48], [-1.29, 7.15, 10.79], [-5.45, 11.51, 10.83], [-7.87, 13.8, 10.81], [-0.45, 5.08, 10.93], [1.68, 5.51, 11.02], [-4.26, 9.69, 11.0], [1.97, 3.37, 11.09], [0.81, 7.6, 11.17], [-11.0, 9.11, 11.18], [-7.57, 11.65, 11.24], [3.79, 8.36, 12.51], [-4.63, 12.68, 12.59], [-2.25, 6.5, 12.59], [-8.16, 10.13, 12.74], [4.43, 6.27, 12.83], [1.48, 2.09, 12.83], [-0.7, 2.41, 12.91], [2.25, 6.04, 13.06], [1.67, 8.22, 13.07], [-6.74, 12.55, 13.15], [-4.24, 9.27, 14.4], [2.12, 3.41, 14.48], [-0.83, 4.95, 14.48], [-10.85, 9.18, 14.56], [-1.67, 7.04, 14.64], [-7.59, 11.22, 14.64], [0.45, 7.46, 14.72], [4.94, 7.13, 14.79], [-6.36, 9.41, 14.8], [1.28, 5.36, 14.88], [-6.62, 12.45, 16.13], [1.28, 2.23, 16.21], [-3.93, 10.41, 16.21], [2.51, 6.41, 16.36], [-7.39, 8.36, 16.45], [-1.48, 4.18, 16.45], [-8.42, 10.31, 16.53], [-1.98, 6.31, 16.68], [-7.19, 14.49, 16.69], [0.7, 4.27, 16.77], [-7.19, 11.36, 18.02], [0.45, 7.31, 18.1], [-10.85, 9.59, 18.1], [-6.36, 9.26, 18.18], [-4.24, 9.68, 18.26], [1.67, 5.5, 18.26], [4.94, 7.54, 18.34], [-5.08, 11.78, 18.42], [-8.04, 13.31, 18.42], [-1.67, 7.45, 18.5], [0.86, 4.16, 19.74], [-7.61, 8.49, 19.82], [-8.14, 10.66, 19.86], [-5.21, 14.3, 19.99], [-10.35, 10.42, 20.08], [-7.37, 14.63, 20.04], [2.27, 6.61, 20.15], [-3.65, 10.21, 20.31], [-1.28, 4.03, 20.28], [-9.73, 8.34, 20.36], [1.73, 5.07, 21.59], [5.04, 7.59, 21.72], [-6.7, 9.1, 21.73], [-7.89, 13.34, 21.76], [-7.57, 11.19, 21.93], [-1.63, 7.04, 21.96], [-5.44, 11.64, 21.99], [2.08, 2.96, 21.99], [-0.36, 5.29, 21.92], [-4.62, 9.5, 22.09], [-0.7, 8.35, 23.36], [4.13, 6.46, 23.34], [1.91, 6.27, 23.5], [-0.26, 2.26, 23.3], [-4.49, 12.57, 23.66], [1.43, 8.51, 23.77], [-5.62, 14.41, 23.82], [-7.9, 10.36, 23.98], [-10.11, 10.09, 23.75], [-5.13, 8.39, 24.08], [-1.29, 13.3, 7.29], [-3.64, 7.74, 7.22], [2.01, 9.11, 7.21], [-5.06, 4.96, 7.29], [1.26, 11.17, 7.48], [-4.66, 15.38, 7.5], [-2.59, 3.16, 7.61], [-1.0, 11.29, 7.56], [-3.39, 13.69, 7.38], [4.1, 9.49, 7.66], [-9.61, 8.27, 8.82], [-4.63, 6.38, 8.79], [-6.92, 6.17, 8.95], [-3.42, 10.55, 9.11], [-1.44, 4.14, 9.04], [1.44, 8.33, 9.13], [-2.49, 6.11, 9.22], [0.95, 10.46, 9.47], [-1.32, 10.31, 9.43], [3.61, 8.45, 9.48], [-4.24, 15.51, 10.79], [-2.5, 3.15, 10.83], [-4.91, 5.44, 10.81], [-3.4, 13.44, 10.93], [-7.19, 5.51, 11.02], [-1.3, 1.33, 11.0], [-0.98, 11.73, 11.09], [-8.06, 7.6, 11.17], [-2.14, 9.11, 11.18], [-4.62, 3.29, 11.24], [-5.08, 8.36, 12.51], [-1.67, 4.32, 12.59], [-5.21, 14.86, 12.59], [0.7, 10.13, 12.74], [-4.43, 6.27, 12.83], [-1.48, 10.45, 12.83], [-3.66, 10.77, 12.91], [-6.62, 6.04, 13.06], [-7.19, 8.22, 13.07], [-3.79, 4.18, 13.15], [-1.28, 0.91, 14.4], [-0.83, 11.77, 14.48], [-3.79, 13.31, 14.48], [-1.98, 9.18, 14.56], [-4.63, 15.4, 14.64], [1.28, 11.22, 14.64], [-8.42, 7.46, 14.72], [-3.93, 7.13, 14.79], [2.51, 9.41, 14.8], [-7.59, 5.36, 14.88], [-3.66, 4.09, 16.13], [-1.67, 10.59, 16.21], [-0.97, 2.05, 16.21], [-6.36, 6.41, 16.36], [1.48, 8.36, 16.45], [-4.43, 12.54, 16.45], [0.45, 10.31, 16.53], [-4.94, 14.68, 16.68], [-4.24, 6.13, 16.69], [-2.25, 12.63, 16.77], [1.67, 11.36, 18.02], [-8.42, 7.31, 18.1], [-1.98, 9.59, 18.1], [2.51, 9.26, 18.18], [-1.28, 1.32, 18.26], [-7.19, 5.5, 18.26], [-3.93, 7.54, 18.34], [-2.12, 3.41, 18.42], [-5.08, 4.95, 18.42], [-10.54, 7.45, 18.5], [-2.13, 12.53, 19.74], [1.28, 8.51, 19.86], [0.73, 10.69, 19.86], [-2.25, 5.95, 19.99], [-1.45, 10.45, 20.03], [-4.41, 6.26, 20.06], [-6.61, 6.59, 20.14], [-0.72, 1.85, 20.29], [-4.23, 12.4, 20.3], [-0.84, 8.37, 20.39], [-7.18, 5.09, 21.64], [-3.76, 7.55, 21.77], [2.06, 9.15, 21.82], [-4.92, 4.98, 21.74], [1.31, 11.25, 21.93], [-4.65, 15.37, 21.92], [-2.45, 3.3, 22.01], [-1.0, 11.3, 22.0], [-3.41, 13.57, 22.06], [-1.67, 1.2, 22.2], [-9.39, 8.24, 23.1], [-4.58, 6.32, 23.43], [-6.73, 6.21, 23.35], [-3.55, 10.52, 23.65], [-1.03, 4.14, 23.5], [-7.33, 8.17, 23.54], [-2.45, 5.86, 23.73], [0.8, 10.62, 24.01], [-1.41, 10.28, 23.75], [3.62, 8.49, 24.09], [-7.04, 6.28, 37.12], [-5.16, 7.23, 37.55], [-5.49, 8.19, 35.79], [-6.52, 4.82, 35.95], [-0.14, 11.82, 34.49], [-7.03, 6.25, 34.47], [-5.07, 6.97, 34.27], [-4.11, 4.23, 34.62], [-4.52, 5.46, 32.93], [-7.51, 7.62, 32.95], [-7.01, 6.19, 31.44], [-0.1, 11.75, 31.42], [-4.05, 4.1, 31.44], [-5.04, 6.88, 31.44], [-5.51, 8.3, 29.98], [-6.54, 4.83, 29.96], [-0.15, 11.82, 28.47], [-7.07, 6.35, 28.33], [-5.07, 6.99, 28.46], [-4.09, 4.16, 28.63], [-4.63, 5.49, 27.17], [-7.51, 7.85, 26.96], [0.2, 11.88, 25.74], [-4.41, 4.96, 25.15], [-1.13, 2.1, 37.12], [0.75, 3.05, 37.55], [0.42, 4.01, 35.79], [-0.61, 0.64, 35.95], [-6.05, 16.0, 34.49], [-1.11, 2.07, 34.47], [0.85, 2.79, 34.27], [-10.02, 8.41, 34.62], [-10.43, 9.64, 32.93], [-1.6, 3.44, 32.95], [-1.1, 2.01, 31.44], [-6.02, 15.93, 31.42], [-9.96, 8.28, 31.44], [0.87, 2.7, 31.44], [0.37, 4.06, 29.96], [-0.63, 0.62, 29.91], [-6.06, 15.94, 28.4], [-1.17, 2.08, 28.36], [0.86, 2.72, 28.42], [-9.99, 8.32, 28.5], [-10.53, 9.62, 27.02], [-1.74, 3.52, 26.95], [-6.2, 15.74, 25.7], [-11.12, 8.93, 25.23], [-5.07, 13.25, 37.12], [-3.19, 14.2, 37.55], [-9.43, 6.8, 35.79], [-4.55, 11.79, 35.95], [-4.08, 10.43, 34.49], [-5.06, 13.21, 34.47], [-3.1, 13.94, 34.27], [-2.14, 11.2, 34.62], [-2.55, 12.43, 32.93], [-5.54, 14.58, 32.95], [-5.04, 13.16, 31.44], [-4.04, 10.35, 31.42], [-2.08, 11.07, 31.44], [-3.07, 13.85, 31.44], [-9.46, 6.89, 29.94], [-4.49, 11.76, 29.96], [-4.03, 10.36, 28.38], [-5.0, 13.2, 28.54], [-3.08, 13.92, 28.34], [-2.08, 11.04, 28.45], [-2.38, 12.46, 27.02], [-5.52, 14.43, 27.02], [-4.51, 9.76, 25.45], [-1.74, 11.92, 25.18], [0.84, 9.07, 37.12], [2.72, 10.02, 37.55], [-3.52, 2.62, 35.79], [1.36, 7.61, 35.95], [1.83, 6.25, 34.49], [0.86, 9.03, 34.47], [2.82, 9.76, 34.27], [3.78, 7.02, 34.62], [3.36, 8.25, 32.93], [0.37, 10.4, 32.95], [0.87, 8.97, 31.44], [1.87, 6.17, 31.42], [3.83, 6.89, 31.44], [2.84, 9.67, 31.44], [-3.54, 2.64, 29.93], [1.36, 7.59, 29.95], [1.84, 6.19, 28.44], [0.87, 9.02, 28.43], [2.84, 9.62, 28.26], [3.79, 6.89, 28.47], [3.29, 7.99, 26.78], [0.42, 10.37, 26.97], [1.77, 5.8, 25.53], [3.82, 6.32, 25.54], [-9.01, 11.86, 37.12], [-7.13, 12.8, 37.55], [-7.46, 13.77, 35.79], [-8.5, 10.4, 35.95], [-8.02, 9.03, 34.49], [-9.0, 11.82, 34.47], [-7.04, 12.54, 34.27], [-6.08, 9.81, 34.62], [-6.49, 11.04, 32.93], [2.34, 4.83, 32.95], [-8.98, 11.76, 31.44], [-7.99, 8.96, 31.42], [-6.02, 9.67, 31.44], [-7.01, 12.46, 31.44], [-7.51, 13.84, 29.97], [-8.51, 10.39, 30.0], [-7.96, 9.02, 28.55], [-8.97, 11.75, 28.41], [-7.01, 12.48, 28.5], [-6.04, 9.78, 28.6], [-6.31, 11.22, 27.0], [2.25, 4.72, 27.08], [-8.01, 9.79, 25.97], [-5.44, 11.57, 25.25], [-3.1, 7.68, 37.12], [-1.22, 8.62, 37.55], [-1.55, 9.59, 35.79], [-2.58, 6.22, 35.95], [-2.11, 4.85, 34.49], [-3.09, 7.64, 34.47], [-1.12, 8.36, 34.27], [-0.17, 5.63, 34.62], [-0.58, 6.86, 32.93], [-3.57, 9.01, 32.95], [-3.07, 7.58, 31.44], [-2.07, 4.78, 31.42], [-0.11, 5.49, 31.44], [-1.1, 8.28, 31.44], [-1.56, 9.63, 29.92], [-2.55, 6.21, 29.98], [-2.11, 4.8, 28.48], [-3.04, 7.57, 28.4], [-1.08, 8.28, 28.3], [-0.14, 5.5, 28.48], [-0.5, 6.77, 26.95], [-3.58, 8.91, 26.93], [-2.36, 5.14, 25.7], [-0.24, 5.37, 25.35]], "largest_force_eV_per_A": 0.155}, "notes_on_the_results": {"known_limit": "Against measurements of liquid metals on crystals with a gap, this method's works of separation did worse than predicting no change. They are those of ideal, clean faces, and can be many times the measured ones, above all on diamond, SiC and nitrides. Where our DFT code holds a lanthanide's 4f shell in the core, it uses pslibrary's PAW files with an added f projector. That projector was set by agreement with VASP, so a repeat in VASP isn't wholly independent. ", "warnings": ["The joined cell has rearranged, moving an atom of O in NbO by 2.0 Å, and another search could end elsewhere.", "The crystals have begun to react or mix, and the values include that. These atoms have lost at least half of their shortest bonds to their own crystal, and are bonded to the other: 1 Nb of NbO (from O to O).", "Relaxation hadn't settled in the joined cell (0.15 eV/Å)."]}, "run_times": ["structure search with the learned potential PET-MAD and D3 (344 atoms): 1,240 s on 16 vCPUs (AMD EPYC).", "r²SCAN+rVV10 potentials and edges of a bulk crystal in our DFT code (40 atoms): 13 s on 16 vCPUs (AMD EPYC).", "HSE06 band edges of a bulk crystal in our DFT code (40 atoms): 102 s on 60 vCPUs (AMD EPYC).", "r²SCAN+rVV10 relaxation of a slab in our DFT code, 6 runs (344 atoms): 4,050 to 14,780 s each on 60 vCPUs (AMD EPYC, Intel Xeon).", "r²SCAN+rVV10 single point of a slab in our DFT code, 2 runs (344 atoms): 4,179 to 13,813 s each on 60 vCPUs (Intel Xeon).", "r²SCAN+rVV10 relaxation of a slab in our DFT code, 2 runs (200 atoms): 2,109 to 2,292 s each on 16 vCPUs (AMD EPYC).", "r²SCAN+rVV10 single point of a slab in our DFT code, 2 runs (200 atoms): 862 to 996 s each on 16 vCPUs (AMD EPYC).", "r²SCAN+rVV10 relaxation of a slab in our DFT code (144 atoms): 341 s on 16 vCPUs (Intel Xeon).", "r²SCAN+rVV10 single point of a slab in our DFT code (144 atoms): 202 s on 16 vCPUs (Intel Xeon)."]}